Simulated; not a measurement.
{"series": "Local modes of an interstitial H paired with another defect, in bulk 2H-WSe₂", "what_changes": "the partner, with the pair's charge", "about": "These values are gathered from the members' own records, and the series may have further members that aren't given here. A pair of members is compared in the methods that have both. The methods disagree on it if two put it in opposite orders, each by more than any stated margin, and it's otherwise too close to tell if one is within that margin. Signs are counted likewise. A percentage is null where the mean size is within the margin. Agreement between methods doesn't show that they're right.", "quantities": [{"quantity": "the harmonic wavenumber of the highest local vibrational mode of the defect's light atoms and their neighbours, in cm⁻¹", "methods_and_checks": ["Plane-wave PAW DFT in VASP, by finite displacements, in cells of 64 to 224 sites. Each method relaxes the defect itself, on one fixed lattice. A mode counts as local only outside the host's phonon bands, so a defect with none may still vibrate faster than one whose mode lies in a gap between them. Another method's value is for the mode that is highest in r²SCAN, though it may not be that method's own highest. It's r²SCAN's value times their ratio, which may be from a smaller cell or fewer k-points. A small v is a vacancy. For modes of H, r²SCAN passed a check against 43 measured lines, mostly stretches, in Si, Ge, III–V and II–VI compounds and oxides. Taking the anharmonic fundamental where one is given, it was 3.3% off on average and 12% at worst, and its changes between defects in one host were 15% off, with the right sign in all 61 that were over 3%. Ten of those stretches have only a harmonic value, which was 5% too high on average. With the same anharmonic shifts, HSE06 was about 4% off (mostly too high), PBEsol 6% (mostly too low) and RPBE 3%."], "members": [{"member": "v_Se–H_i(+1)", "note": "In r²SCAN it lies 233% above the host's phonon bands. The light atom with the largest share is H (100%), which is nearest to W at 2.04 Å and W at 2.04 Å.", "r²SCAN": 1044.0, "HSE06": 1048.0, "PBEsol": 1004.0, "RPBE": 1018.0}, {"member": "v_Se–H_i(0)", "note": "In r²SCAN it lies 283% above the host's phonon bands. The light atom with the largest share is H (100%), which is nearest to W at 1.91 Å and W at 1.91 Å.", "r²SCAN": 1199.0, "HSE06": 1215.0, "RPBE": 1178.0}, {"member": "v_W–H_i(-1)", "note": "In r²SCAN it lies 310% above the host's phonon bands. The light atom with the largest share is H (100%), which is nearest to W at 1.85 Å and W at 1.86 Å. Its spin is undecided. It's sensitive to the cell's size.", "r²SCAN": 1284.0, "PBEsol": 1258.0, "RPBE": 1270.0}, {"member": "v_W–H_i(-2)", "note": "In r²SCAN it lies 296% above the host's phonon bands. The light atom with the largest share is H (100%), which is nearest to W at 1.86 Å and W at 1.87 Å.", "r²SCAN": 1239.0, "HSE06": 1243.0, "PBEsol": 1198.0, "RPBE": 1230.0}, {"member": "H_i–H_i(0)", "note": "In r²SCAN it lies 1228% above the host's phonon bands. The light atom with the largest share is H (50%), which is nearest to H at 0.75 Å.", "r²SCAN": 4157.0, "HSE06": 4199.0, "PBEsol": 3844.0, "RPBE": 4075.0}, {"member": "N_Se–H_i(0)", "note": "In r²SCAN it lies 1005% above the host's phonon bands. The light atom with the largest share is H (93%), which is nearest to N at 1.02 Å.", "r²SCAN": 3460.0, "HSE06": 3522.0, "PBEsol": 3362.0, "RPBE": 3425.0}, {"member": "O_Se–H_i(+1)", "note": "In r²SCAN it lies 1057% above the host's phonon bands. The light atom with the largest share is H (94%), which is nearest to O at 0.97 Å.", "r²SCAN": 3624.0, "HSE06": 3705.0, "PBEsol": 3484.0, "RPBE": 3562.0}, {"member": "O_Se–H_i(0)", "note": "In r²SCAN it lies 958% above the host's phonon bands. The light atom with the largest share is H (94%), which is nearest to O at 0.98 Å. A small gap between its levels may soften it.", "r²SCAN": 3314.0, "HSE06": 3433.0, "PBEsol": 3085.0, "RPBE": 3214.0}, {"member": "P_Se–H_i(0)", "note": "In r²SCAN it lies 681% above the host's phonon bands. The light atom with the largest share is H (97%), which is nearest to P at 1.41 Å.", "r²SCAN": 2444.0, "HSE06": 2459.0, "PBEsol": 2302.0, "RPBE": 2381.0}, {"member": "Cl_Se–H_i(-1)", "note": "In r²SCAN it lies 343% above the host's phonon bands. The light atom with the largest share is H (99%), which is nearest to W at 1.81 Å and W at 1.82 Å.", "r²SCAN": 1387.0, "HSE06": 1357.0, "PBEsol": 1394.0, "RPBE": 1404.0}, {"member": "Cl_Se–H_i(0)", "note": "In r²SCAN it lies 657% above the host's phonon bands. The light atom with the largest share is H (100%), which is nearest to W at 1.62 Å and Cl at 1.91 Å.", "r²SCAN": 2369.0, "HSE06": 2394.0, "PBEsol": 2257.0, "RPBE": 2299.0}, {"member": "Nb_W–H_i(0)", "note": "In r²SCAN it lies 348% above the host's phonon bands. The light atom with the largest share is H (100%), which is nearest to W at 1.89 Å and W at 1.89 Å.", "r²SCAN": 1401.0, "HSE06": 1412.0, "PBEsol": 1399.0, "RPBE": 1392.0}, {"member": "Mo_W–H_i(+1)", "note": "In r²SCAN it lies 332% above the host's phonon bands. The light atom with the largest share is H (100%), which is nearest to W at 1.91 Å and W at 1.91 Å.", "r²SCAN": 1353.0, "HSE06": 1368.0, "PBEsol": 1357.0, "RPBE": 1350.0}, {"member": "Mo_W–H_i(0)", "note": "In r²SCAN it lies 324% above the host's phonon bands. The light atom with the largest share is H (100%), which is nearest to W at 1.85 Å and W at 1.85 Å.", "r²SCAN": 1327.0, "HSE06": 1378.0, "RPBE": 1284.0}, {"member": "Ta_W–H_i(0)", "note": "In r²SCAN it lies 350% above the host's phonon bands. The light atom with the largest share is H (100%), which is nearest to W at 1.89 Å and W at 1.89 Å.", "r²SCAN": 1409.0, "HSE06": 1420.0, "PBEsol": 1394.0, "RPBE": 1397.0}, {"member": "Re_W–H_i(+1)", "note": "In r²SCAN it lies 357% above the host's phonon bands. The light atom with the largest share is H (100%), which is nearest to W at 1.83 Å and W at 1.83 Å.", "r²SCAN": 1430.0, "PBEsol": 1379.0, "RPBE": 1387.0}, {"member": "Re_W–H_i(0)", "note": "In r²SCAN it lies 352% above the host's phonon bands. The light atom with the largest share is H (100%), which is nearest to W at 1.81 Å and W at 1.81 Å.", "r²SCAN": 1415.0, "HSE06": 1407.0, "PBEsol": 1389.0, "RPBE": 1379.0}], "agreement": {"margin": 10.0, "all methods": {"on_each_member's_sign": {"agree": 17, "disagree": 0}, "on_each_pair's_order": {"agree": 123, "disagree": 8, "too_close_to_tell": 5}}, "RPBE against r²SCAN": {"on_each_member's_sign": {"agree": 17, "disagree": 0}, "on_each_pair's_order": {"agree": 126, "disagree": 4, "too_close_to_tell": 6}, "mean_difference": -35.9, "mean_absolute_difference_as_percent_of_the_mean_size": 1.9, "mean_absolute_difference_in_changes_between_members_as_percent_of_their_mean_size": 3.4}, "HSE06 against r²SCAN": {"on_each_member's_sign": {"agree": 15, "disagree": 0}, "on_each_pair's_order": {"agree": 99, "disagree": 2, "too_close_to_tell": 4}, "mean_difference": 27.9, "mean_absolute_difference_as_percent_of_the_mean_size": 1.6, "mean_absolute_difference_in_changes_between_members_as_percent_of_their_mean_size": 3.6}, "PBEsol against r²SCAN": {"on_each_member's_sign": {"agree": 15, "disagree": 0}, "on_each_pair's_order": {"agree": 95, "disagree": 3, "too_close_to_tell": 7}, "mean_difference": -81.6, "mean_absolute_difference_as_percent_of_the_mean_size": 4.0, "mean_absolute_difference_in_changes_between_members_as_percent_of_their_mean_size": 8.8}}}]}